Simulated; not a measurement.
{"material": "I4/mmm TiAl₃(101) on P-3m1 Ge₂As₂Te₅(0001)", "family": "metals on semiconductors and insulators", "design": {"substrate": "Ge2As2Te5", "film": "TiAl3", "fit": 1}, "method": "One abrupt interface between two stoichiometric slabs in vacuum, at 0 K, with the film strained to the substrate. Indices are on the axes of each space group's standard setting. Each crystal was relaxed beforehand in r²SCAN+rVV10 in VASP. The learned potential PET-MAD ranked its faces and endings, and with D3 chose the arrangement, and but for magnetic metals and some other magnets set the film's thinning and inner displacements and each slab's far face, which DFT holds as they are. r²SCAN+rVV10 in our DFT code (PAW, 480 eV, dipole correction) relaxed up to 6 Å on each side of the interface, and the same atoms of each slab alone, for up to three pairs of endings. The values are those of the pair with the highest work of separation less the cost of its two cuts, which is the potential's less what the bare slabs gain in DFT. Band edges are those of the unstrained bulk crystals in HSE06, plus any spin–orbit shift from r²SCAN in VASP, lined up by the atoms' potentials in each slab's middle, and followed to the interface along any field there.", "check_against_measurements": {"summary": "The barriers were compared with published measurements on 249 pairs, whatever face was measured and with a pair's two barriers related by its measured gap, and were 0.45 eV off for electrons and 0.53 for holes (root mean square), with the largest misses on wide gaps. Their differences between two substrates under one metal beat predicting none, though for electrons only narrowly without the gaps of over 5 eV, but those between two metals on one substrate didn't: they were 0.44 eV off against 0.38, though 70% of those measured at 0.2 eV or more had the right sign. The works were compared with those of 62 pairs, mostly from liquid drops on ceramics or glass and then raised by 28% (the median by which the solid metals' calculated surface energies exceed their liquids' measured surface tensions), and were 0.76 J/m² too high on average, most of all on nitrides, SiC and diamond, and their differences were worse than predicting none (1.04 against 0.54 J/m²). The dipole is unchecked. Where two metals' barriers were calculated to differ by 0.65 eV or more, the measured difference was typically a third of that, so a ranking of metals is the calculation's, and may not hold in real contacts. The 25 electron barriers that were calculated at 0.6 eV or less, with 1.5 eV or more for holes, were 0.5 eV too low on average. About a fifth of the library was added after this comparison: most of its magnets, ordered alloys and semimetals, every crystal of over 24 atoms, and those with Pr, Nd or a noble gas. Eleven electron barriers with those metals, seven of them Cr's, were then 0.77 eV off, or 0.43 without Cr on BN, which was 2.2 eV too low. Three more were stopped unfinished.", "properties": {"electron barrier": {"bar": "missed, with an error in a change of substrate of 0.63 eV, against a bar of 0.40 and 1.31 for predicting no change", "least_change_taken_as_resolved": "0.65 eV"}, "hole barrier": {"bar": "missed, with an error in a change of substrate of 0.80 eV, against a bar of 0.40 and 1.71 for predicting no change", "least_change_taken_as_resolved": "0.8 eV"}}, "failed": {"a barrier's change between two metals on one substrate": "an error of 0.44 eV, against a bar of 0.40 and 0.38 for predicting no change", "work of separation": "an error in a change of 1.04 J/m², against a bar of 0.45 and 0.54 for predicting no change"}}, "known_limit": "Against measurements of liquid metals on crystals with a gap, this method's works of separation did worse than predicting no change. They are those of ideal, clean faces, and can be many times the measured ones, above all on diamond, SiC and nitrides.", "warnings": ["Spin–orbit coupling may close or invert Ge₂As₂Te₅'s gap, which these edges don't allow for, so they may be out by a few tenths of an eV.", "Nothing tests how far the two crystals would react in time, or whether this interface could be grown. Other faces, endings or oxygen contents can give very different values."], "caution": "Some of these results are doubtful; see the notes after them.", "substrate": {"formula": "Ge2As2Te5", "space_group": "P-3m1", "lattice_lengths_A": [4.111, 4.111, 16.885], "face": "(0001)", "cells_in_the_ending": 1, "outer_planes_before_relaxing": "Te, As at 1.5 Å", "on_the_relaxed_bare_face": "each element's outermost atom lies at a depth of 0.0 Å for Te, 1.5 Å for As and 5.1 Å for Ge", "hse06_gap_eV": 0.45, "r2scan_rvv10_gap_without_spin_orbit_coupling_eV": 0.33, "spin_orbit_coupling_included": true, "bare_ionisation_energy_eV": 4.77, "bare_electron_affinity_eV": 4.31}, "film": {"formula": "TiAl3", "space_group": "I4/mmm", "lattice_lengths_A": [3.816, 3.816, 8.548], "face": "(101)", "cells_in_the_ending": 1, "outer_planes_before_relaxing": "Al, Ti at 0.9 Å, Al at 1.7 Å, Al at 2.6 Å", "on_the_relaxed_bare_face": "each element's outermost atom lies at a depth of 0.0 Å for Al and 0.8 Å for Ti", "note": "The lattice lengths are the unstrained crystal's, and the bare levels the strained film's.", "bare_work_function_eV": 4.48}, "fit": "5 cells of TiAl₃(101) on 6 of Ge₂As₂Te₅(0001), with [1-3-1] along [1-100], in 87.8 Å² and 188 atoms; the film is strained by +2.1% and −3.7% in the plane and +0.7% along its normal", "values": {"electron_barrier_eV": 0.03, "hole_barrier_eV": 0.42, "work_of_separation_J_per_m2": 1.35, "shortest_distance_across_A": 2.67, "interface_dipole_eV": 0.13}, "standard_errors": {"electron_barrier_eV": 0.2, "hole_barrier_eV": 0.2, "interface_dipole_eV": 0.2}, "definitions": {"electron_barrier_eV": "The substrate's conduction edge less the Fermi level.", "hole_barrier_eV": "The Fermi level less the substrate's valence edge.", "work_of_separation_J_per_m2": "The energy to part the interface into two relaxed slabs, with the film still strained.", "shortest_distance_across_A": "The shortest distance between an atom of the substrate and one of the film.", "interface_dipole_eV": "How far joining raises the film's levels against the substrate's, from where a common vacuum level puts them.", "standard_errors": "Rough allowances for tied endings, a field in a slab, charge in r²SCAN's bands or a semimetal's gap on the k-mesh. They aren't statistical, and leave out the method's own error."}, "search": ["the learned potential PET-MAD, with D3's dispersion, relaxed 32 placings of 2 pairs of endings, and has a work of separation of 1.58 J/m² for this one", "Ge₂As₂Te₅ ends, before relaxing and in one cell of its face, in Te, As at 1.5 Å", "TiAl₃ ends, before relaxing and in one cell of its face, in Al, Ti at 0.9 Å, Al at 1.7 Å, Al at 2.6 Å"], "other_endings": ["in the same DFT with TiAl₃ ending in Al, Al at 0.9 Å, Ti at 1.7 Å, Al at 2.6 Å, which ranks 0.55 J/m² behind: electron barrier 0.05 eV, hole barrier 0.40 eV, dipole −0.36 eV and work of separation 0.81 J/m², with a bare work function of 4.01 eV for TiAl₃ and Al–Te nearest across (its joined cell's furthest atom, of Te, moved 1.35 Å; less sure, for charge in r²SCAN's own bands and a rearranged joined cell)"], "bonding": "shortest distance across 2.67 Å (Al–Te, the film's atom first); contacts within 1.17 times their covalent radii and 0.7 Å of both atoms' shortest: Al–Te 9.1 per nm² at 2.67–2.99 Å, Ti–Te 5.7 per nm² at 2.69–2.96 Å", "structure": {"cell_A": [[0.0, 7.12, 0.0], [-12.333, 0.0, 0.0], [0.0, 0.0, 60.48]], "symbols": "Te As Te Ge Te Ge Te As Te Te As Te Ge Te Ge Te As Te Te As Te Ge Te Ge Te As Te Te As Te Ge Te Ge Te As Te Te As Te Ge Te Ge Te As Te Te As Te Ge Te Ge Te As Te Te As Te Ge Te Ge Te As Te Te As Te Ge Te Ge Te As Te Te As Te Ge Te Ge Te As Te Te As Te Ge Te Ge Te As Te Te As Te Ge Te Ge Te As Te Te As Te Ge Te Ge Te As Te Al Al Ti Al Al Al Ti Al Al Al Ti Al Al Al Ti Al Al Al Ti Al Al Al Ti Al Al Al Ti Al Al Al Ti Al Al Al Ti Al Al Al Ti Al Al Al Ti Al Al Al Ti Al Al Al Ti Al Al Al Ti Al Al Al Ti Al Al Al Ti Al Al Al Ti Al Al Al Ti Al Al Al Ti Al Al Al Ti Al", "substrate_atoms": 108, "positions_from_the_learned_potential_A": [[-6.17, 1.19, 7.51], [-8.22, 0.0, 9.08], [-8.22, 2.37, 10.9], [-6.17, 1.19, 12.6], [-8.22, 0.0, 14.37], [-8.22, 2.37, 16.15], [-6.17, 1.19, 17.85], [-8.22, 0.0, 19.71], [-8.22, 2.37, 21.25], [-6.17, 1.19, 24.38], [-8.22, 0.0, 25.92], [-8.22, 2.37, 27.78], [-6.17, 1.19, 29.49], [-8.22, 0.0, 31.26], [-8.22, 2.37, 33.03], [-6.16, 1.25, 34.94], [-8.28, 7.01, 36.44], [-8.38, 2.53, 38.31], [-8.22, 4.75, 7.51], [-10.28, 3.56, 9.08], [-10.27, 5.94, 10.9], [-8.22, 4.75, 12.6], [-10.28, 3.56, 14.37], [-10.28, 5.93, 16.15], [-8.22, 4.75, 17.85], [-10.28, 3.56, 19.71], [-10.28, 5.93, 21.25], [-8.22, 4.75, 24.38], [-10.28, 3.56, 25.92], [-10.28, 5.93, 27.78], [-8.22, 4.75, 29.49], [-10.28, 3.56, 31.26], [-10.28, 5.93, 33.03], [-8.22, 4.8, 34.84], [-10.3, 3.51, 36.4], [-10.35, 5.78, 38.17], [-2.05, 1.19, 7.51], [-4.11, 0.0, 9.08], [-4.11, 2.37, 10.9], [-2.06, 1.19, 12.6], [-4.11, 0.0, 14.37], [-4.11, 2.37, 16.15], [-2.06, 1.19, 17.85], [-4.11, 0.0, 19.71], [-4.11, 2.37, 21.25], [-2.06, 1.19, 24.38], [-4.11, 0.0, 25.92], [-4.11, 2.37, 27.78], [-2.06, 1.19, 29.49], [-4.11, 0.0, 31.26], [-4.11, 2.37, 33.03], [-2.05, 1.17, 34.78], [-4.2, 0.04, 36.65], [-4.08, 2.45, 38.26], [-4.11, 4.75, 7.51], [-6.17, 3.56, 9.08], [-6.16, 5.94, 10.9], [-4.11, 4.75, 12.6], [-6.17, 3.56, 14.37], [-6.17, 5.93, 16.15], [-4.11, 4.75, 17.85], [-6.17, 3.56, 19.71], [-6.17, 5.93, 21.25], [-4.11, 4.75, 24.38], [-6.17, 3.56, 25.92], [-6.17, 5.93, 27.78], [-4.11, 4.75, 29.49], [-6.17, 3.56, 31.26], [-6.17, 5.93, 33.03], [-4.08, 4.75, 34.89], [-6.27, 3.53, 36.68], [-6.19, 6.08, 38.31], [-10.28, 1.19, 7.51], [-12.33, 0.0, 9.08], [-12.33, 2.37, 10.9], [-10.28, 1.19, 12.6], [0.0, 0.0, 14.37], [-0.0, 2.37, 16.15], [-10.28, 1.19, 17.85], [0.0, 0.0, 19.71], [-0.0, 2.37, 21.25], [-10.28, 1.19, 24.38], [0.0, 0.0, 25.92], [-0.0, 2.37, 27.78], [-10.28, 1.19, 29.49], [0.0, 0.0, 31.26], [-0.0, 2.37, 33.03], [-10.28, 1.17, 34.73], [-0.05, 7.08, 36.39], [-12.23, 2.17, 38.18], [-12.33, 4.75, 7.51], [-2.05, 3.56, 9.08], [-2.05, 5.94, 10.9], [-12.33, 4.75, 12.6], [-2.06, 3.56, 14.37], [-2.06, 5.93, 16.15], [-12.33, 4.75, 17.85], [-2.06, 3.56, 19.71], [-2.06, 5.93, 21.25], [-12.33, 4.75, 24.38], [-2.06, 3.56, 25.92], [-2.06, 5.93, 27.78], [-12.33, 4.75, 29.49], [-2.06, 3.56, 31.26], [-2.06, 5.93, 33.03], [-12.33, 4.72, 34.72], [-2.16, 3.58, 36.48], [-1.98, 5.9, 38.21], [-9.6, 4.83, 52.97], [-12.17, 4.48, 52.23], [-0.1, 7.01, 51.36], [-10.28, 5.35, 50.45], [-0.71, 5.11, 49.6], [-10.88, 3.45, 48.73], [-11.19, 6.05, 47.86], [-9.04, 4.38, 46.99], [-11.81, 4.15, 46.11], [-12.12, 6.77, 45.24], [-9.97, 5.09, 44.37], [-0.41, 4.86, 43.49], [-10.57, 3.21, 42.58], [-10.88, 5.87, 41.76], [-11.2, 1.33, 40.77], [-11.55, 4.03, 40.09], [-12.07, 1.98, 52.97], [-2.3, 1.63, 52.23], [-2.57, 4.16, 51.36], [-0.41, 2.5, 50.45], [-3.18, 2.26, 49.6], [-1.01, 0.6, 48.73], [-1.33, 3.2, 47.86], [-11.51, 1.53, 46.99], [-1.94, 1.3, 46.11], [-2.24, 3.92, 45.25], [-0.08, 2.26, 44.36], [-2.87, 1.99, 43.51], [-0.69, 0.37, 42.61], [-1.05, 3.0, 41.72], [-1.4, 5.59, 40.9], [-1.7, 1.06, 40.08], [-4.67, 3.41, 52.97], [-7.23, 3.06, 52.23], [-7.5, 5.59, 51.36], [-5.35, 3.93, 50.45], [-8.11, 3.69, 49.6], [-5.94, 2.03, 48.73], [-6.26, 4.62, 47.86], [-4.11, 2.96, 46.99], [-6.88, 2.73, 46.11], [-7.18, 5.34, 45.25], [-5.03, 3.65, 44.38], [-7.82, 3.42, 43.52], [-5.62, 1.71, 42.71], [-5.98, 4.35, 41.77], [-6.28, 6.92, 40.94], [-6.47, 2.35, 40.19], [-2.2, 6.26, 52.97], [-4.77, 5.91, 52.23], [-5.03, 1.31, 51.36], [-2.88, 6.78, 50.45], [-5.65, 6.54, 49.6], [-3.48, 4.87, 48.73], [-3.79, 0.35, 47.86], [-1.64, 5.81, 46.99], [-4.41, 5.57, 46.11], [-4.7, 1.06, 45.25], [-2.54, 6.52, 44.36], [-5.35, 6.23, 43.52], [-3.17, 4.59, 42.67], [-3.53, 0.1, 41.75], [-3.84, 2.68, 40.94], [-4.11, 5.22, 40.13], [-7.13, 0.56, 52.97], [-9.7, 0.21, 52.23], [-9.97, 2.74, 51.36], [-7.81, 1.08, 50.45], [-10.58, 0.84, 49.6], [-8.41, 6.3, 48.73], [-8.73, 1.78, 47.86], [-6.58, 0.11, 46.99], [-9.34, 7.0, 46.11], [-9.65, 2.5, 45.24], [-7.51, 0.8, 44.37], [-10.28, 0.59, 43.5], [-8.12, 5.98, 42.65], [-8.41, 1.58, 41.8], [-8.73, 4.14, 40.75], [-8.94, 6.84, 40.17]], "relaxed_positions_A": [[-6.17, 1.19, 7.51], [-8.22, 0.0, 9.08], [-8.22, 2.37, 10.9], [-6.17, 1.19, 12.6], [-8.22, 0.0, 14.37], [-8.22, 2.37, 16.15], [-6.17, 1.19, 17.85], [-8.22, 0.0, 19.71], [-8.22, 2.37, 21.25], [-6.17, 1.19, 24.38], [-8.22, 0.0, 25.92], [-8.22, 2.37, 27.78], [-6.17, 1.19, 29.49], [-8.22, 0.0, 31.26], [-8.22, 2.37, 33.03], [-6.16, 1.24, 34.91], [-8.32, 6.95, 36.44], [-8.43, 2.47, 38.35], [-8.22, 4.75, 7.51], [-10.28, 3.56, 9.08], [-10.27, 5.94, 10.9], [-8.22, 4.75, 12.6], [-10.28, 3.56, 14.37], [-10.28, 5.93, 16.15], [-8.22, 4.75, 17.85], [-10.28, 3.56, 19.71], [-10.28, 5.93, 21.25], [-8.22, 4.75, 24.38], [-10.28, 3.56, 25.92], [-10.28, 5.93, 27.78], [-8.22, 4.75, 29.49], [-10.28, 3.56, 31.26], [-10.28, 5.93, 33.03], [-8.21, 4.79, 34.76], [-10.28, 3.5, 36.42], [-10.31, 5.74, 38.17], [-2.05, 1.19, 7.51], [-4.11, 0.0, 9.08], [-4.11, 2.37, 10.9], [-2.06, 1.19, 12.6], [-4.11, 0.0, 14.37], [-4.11, 2.37, 16.15], [-2.06, 1.19, 17.85], [-4.11, 0.0, 19.71], [-4.11, 2.37, 21.25], [-2.06, 1.19, 24.38], [-4.11, 0.0, 25.92], [-4.11, 2.37, 27.78], [-2.06, 1.19, 29.49], [-4.11, 0.0, 31.26], [-4.11, 2.37, 33.03], [-2.0, 1.16, 34.73], [-4.2, 0.07, 36.73], [-4.11, 2.49, 38.29], [-4.11, 4.75, 7.51], [-6.17, 3.56, 9.08], [-6.16, 5.94, 10.9], [-4.11, 4.75, 12.6], [-6.17, 3.56, 14.37], [-6.17, 5.93, 16.15], [-4.11, 4.75, 17.85], [-6.17, 3.56, 19.71], [-6.17, 5.93, 21.25], [-4.11, 4.75, 24.38], [-6.17, 3.56, 25.92], [-6.17, 5.93, 27.78], [-4.11, 4.75, 29.49], [-6.17, 3.56, 31.26], [-6.17, 5.93, 33.03], [-4.07, 4.73, 34.85], [-6.3, 3.51, 36.73], [-6.22, 6.11, 38.33], [-10.28, 1.19, 7.51], [-12.33, 0.0, 9.08], [-12.33, 2.37, 10.9], [-10.28, 1.19, 12.6], [0.0, 0.0, 14.37], [0.0, 2.37, 16.15], [-10.28, 1.19, 17.85], [0.0, 0.0, 19.71], [0.0, 2.37, 21.25], [-10.28, 1.19, 24.38], [0.0, 0.0, 25.92], [0.0, 2.37, 27.78], [-10.28, 1.19, 29.49], [0.0, 0.0, 31.26], [0.0, 2.37, 33.03], [-10.28, 1.2, 34.62], [-0.08, 7.1, 36.38], [-12.23, 2.15, 38.22], [-12.33, 4.75, 7.51], [-2.05, 3.56, 9.08], [-2.05, 5.94, 10.9], [-12.33, 4.75, 12.6], [-2.06, 3.56, 14.37], [-2.06, 5.93, 16.15], [-12.33, 4.75, 17.85], [-2.06, 3.56, 19.71], [-2.06, 5.93, 21.25], [-12.33, 4.75, 24.38], [-2.06, 3.56, 25.92], [-2.06, 5.93, 27.78], [-12.33, 4.75, 29.49], [-2.06, 3.56, 31.26], [-2.06, 5.93, 33.03], [-12.33, 4.74, 34.66], [-2.22, 3.63, 36.48], [-1.98, 5.9, 38.25], [-9.61, 4.84, 53.06], [-12.18, 4.49, 52.32], [-0.11, 7.02, 51.46], [-10.29, 5.36, 50.55], [-0.72, 5.12, 49.69], [-10.89, 3.46, 48.82], [-11.2, 6.06, 47.95], [-9.05, 4.39, 47.08], [-11.82, 4.16, 46.2], [-12.13, 6.78, 45.32], [-9.98, 5.1, 44.44], [-0.42, 4.87, 43.55], [-10.59, 3.21, 42.63], [-10.89, 5.87, 41.82], [-11.26, 1.34, 40.8], [-11.61, 4.06, 40.13], [-12.08, 1.99, 53.06], [-2.31, 1.64, 52.32], [-2.58, 4.17, 51.46], [-0.42, 2.51, 50.55], [-3.19, 2.27, 49.69], [-1.02, 0.61, 48.82], [-1.34, 3.21, 47.95], [-11.52, 1.54, 47.08], [-1.95, 1.31, 46.2], [-2.26, 3.92, 45.32], [-0.1, 2.26, 44.43], [-2.89, 2.0, 43.57], [-0.71, 0.37, 42.65], [-1.06, 2.99, 41.81], [-1.43, 5.6, 40.9], [-1.75, 1.11, 40.11], [-4.68, 3.42, 53.06], [-7.24, 3.07, 52.32], [-7.51, 5.59, 51.46], [-5.36, 3.94, 50.55], [-8.12, 3.69, 49.69], [-5.95, 2.03, 48.82], [-6.27, 4.63, 47.95], [-4.12, 2.97, 47.08], [-6.89, 2.73, 46.2], [-7.2, 5.34, 45.33], [-5.04, 3.66, 44.44], [-7.83, 3.43, 43.6], [-5.63, 1.71, 42.74], [-6.0, 4.35, 41.83], [-6.32, 6.92, 40.95], [-6.47, 2.37, 40.21], [-2.21, 6.26, 53.06], [-4.78, 5.91, 52.32], [-5.04, 1.32, 51.46], [-2.89, 6.78, 50.55], [-5.66, 6.54, 49.69], [-3.49, 4.88, 48.82], [-3.8, 0.36, 47.95], [-1.65, 5.81, 47.08], [-4.42, 5.58, 46.2], [-4.72, 1.06, 45.33], [-2.56, 6.52, 44.43], [-5.37, 6.25, 43.58], [-3.19, 4.6, 42.71], [-3.54, 0.1, 41.82], [-3.86, 2.7, 40.96], [-4.15, 5.25, 40.15], [-7.15, 0.57, 53.06], [-9.71, 0.22, 52.32], [-9.98, 2.74, 51.46], [-7.82, 1.09, 50.55], [-10.59, 0.85, 49.69], [-8.42, 6.31, 48.82], [-8.74, 1.78, 47.95], [-6.59, 0.12, 47.08], [-9.35, 7.0, 46.2], [-9.67, 2.5, 45.32], [-7.52, 0.81, 44.44], [-10.3, 0.6, 43.56], [-8.14, 5.99, 42.69], [-8.4, 1.58, 41.86], [-8.78, 4.14, 40.77], [-8.99, 6.88, 40.2]], "largest_force_eV_per_A": 0.048}, "notes_on_the_results": {"warnings": ["The Fermi level has reached r²SCAN's own conduction band, whose carriers hold it back, so the barriers are less sure. The edges are read just behind the relaxed atoms."]}, "run_times": ["structure search with the learned potential PET-MAD and D3 (188 atoms): 315 s on 16 vCPUs (AMD EPYC).", "r²SCAN+rVV10 potentials and edges of a bulk crystal in our DFT code (9 atoms): 10 s on 16 vCPUs (Intel Xeon).", "HSE06 band edges of a bulk crystal in our DFT code (9 atoms): 16 s on 16 vCPUs (Intel Xeon).", "r²SCAN+rVV10 relaxation of a slab in our DFT code, 5 runs (80 to 188 atoms): 56 to 592 s each on 16 vCPUs (AMD EPYC, Intel Xeon).", "r²SCAN+rVV10 single point of a slab in our DFT code, 2 runs (188 atoms): 389 to 993 s each on 60 vCPUs (AMD EPYC).", "r²SCAN+rVV10 single point of a slab in our DFT code, 3 runs (80 to 108 atoms): 31 to 237 s each on 16 vCPUs (AMD EPYC)."]}